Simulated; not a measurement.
{"property": "nucleation of a metal on a surface: a small cluster, flat against heaped", "metal": "In", "atoms": 5, "substrate": "Si(111), with one CH₃ on each top Si atom", "series": ["In clusters on Si(111), with one CH₃ on each top Si atom, by the number of atoms", "Clusters of 5 atoms on Si(111), with one CH₃ on each top Si atom, by the metal", "Clusters of 5 In atoms, by the substrate"], "slab": "The slab was cut from the bulk crystal, with 3 bilayers and an H-capped back. The lowest bilayer and its H are held. Its cell has 99 atoms. A cluster on top may be only metastable, and bindings can't be compared between metals here.", "method": "Plane-wave PAW DFT, with a dipole correction, a 2×2 k-mesh and 0.03 eV of Gaussian smearing, from which the energies are extrapolated to none. r²SCAN+rVV10 (cutoff 510 eV) chose the structures. PBEsol (510 eV) and rev-vdW-DF2 (510 eV) relaxed those again wherever they give a value, with no wider search. All are on r²SCAN+rVV10's lattice. In the DFT code each final energy had a search for lower electronic states with collinear spins, which doesn't try every magnetic order. There is no spin–orbit, zero-point or thermal term, and no vibrations were calculated. The free atom is in each method's lowest state, which needn't be the real atom's.", "search": "The learned potentials PET-MAD-S v1.6.0 and PET-OMat-S v1.0.0 (with D3) and a third one relaxed 470 random, grown and altered starts, and any that split or came within 4.3 Å of its periodic image was dropped. r²SCAN+rVV10 at 450 eV on a 1×1 k-mesh shifted off Γ began to relax 19 of their low structures, and went on with 8, of which 3 had the full settings. A potential also chose some of the relaxations' steps, but every structure here ends on DFT's own forces (at most 0.06 eV/Å, or 0.08 in the other relaxed methods).", "definitions": "A cluster is heaped if an atom sits on top of others, or stands over 1.2 Å above one and clearly further from the slab, so an upright one counts. Any other is called flat, and can be tilted, puckered or even three-dimensional. Either may be a saddle. One under which a bond of the slab has parted counts apart, as reacted. Reactions, alloying and defects weren't searched for. But for their difference, the energies are of the lower of flat and heaped, and a positive binding is a gain.", "known_errors": "This method missed our own marks against measurements. In r²SCAN+rVV10, dimers' binding on metals had a median error of 47% (0.09 eV; always guessing the measured median gives 34%), too strong in 6 of 14, with the right sign in 10 of 11 changes over 0.1 eV. Lone atoms' binding, nearly all on metals, had a median error of 26% (0.53 eV; always guessing the measured median gives 15%), too strong in 21 of 26, with the right sign in 48 of 62 changes over 0.1 eV. Whether the flat cluster of six is the lower gave the observed wetting in 50 of 59 pairs, and wrongly said 'wets' in 9 and 'does not wet' in 0, while guessing that metals alone are wetted gets 50. No nitride, silica or passivated face was among these. A search of twice the effort from another seed, on 25 random pairs of this sort, ended over 0.1 eV lower for 8 of 129 structures and as much higher for 1 (by at most 1.2 eV, or 11% of that one's binding against free atoms). It found 6 forms that the first hadn't, and missed 3. With a denser mesh (and a metal one layer thicker) or a wider sheet, the binding per atom of 12 clusters of four against free atoms moved by at most 0.09 eV (2%). Heaped less flat moved by at most 0.11 eV (10% of its mean size), but for one case whose new search missed the lowest heap, by 2.0 eV.", "note": "Its flat form's atoms differ in height by 1.0 Å, so that form isn't a level layer.", "energies_eV": {"heaped less flat, for the whole cluster (positive if flat is lower)": {"r²SCAN+rVV10": -0.07, "PBEsol": -0.09, "rev-vdW-DF2": -0.07}, "binding per atom, against lone adatoms": {"r²SCAN+rVV10": 1.26, "PBEsol": 1.36, "rev-vdW-DF2": 1.2}, "binding of the last atom, against a lone adatom": {"r²SCAN+rVV10": 1.68, "PBEsol": 1.92, "rev-vdW-DF2": 1.61}, "binding per atom, against free atoms": {"r²SCAN+rVV10": 1.53, "PBEsol": 1.58, "rev-vdW-DF2": 1.45}, "binding against two clusters, of 3 and 2 atoms": {"r²SCAN+rVV10": 2.25, "PBEsol": 2.59, "rev-vdW-DF2": 2.21}}, "agreement_on_the_sign": {"heaped less flat, for the whole cluster (positive if flat is lower)": "all 3 methods agree", "binding per atom, against lone adatoms": "all 3 methods agree"}, "structures_in_r²SCAN+rVV10": {"surface_cell_ang": [[11.53, 0.0], [-5.77, 9.99]], "flat": {"shape": "three-dimensional", "raised_atoms": 0, "distances_between_neighbours_ang": [2.81, 2.82, 2.88, 2.89, 2.92, 3.12, 3.62], "each_atom's_nearest_in_the_slab_ang": ["H 3.63", "H 3.95", "H 3.20", "H 3.27", "H 3.03, H 3.30"], "heights_over_the_clean_slab's_highest_atom_but_H_ang": [3.91, 4.29, 3.45, 3.43, 3.34], "largest_move_of_a_slab_atom_but_H_ang": 0.02, "bader_charge_e": 0.1, "atoms'_Hirshfeld_moments_muB": [0.0, 0.4, 0.3, 0.1, 0.2], "moment_of_the_cell_muB": 1.0, "highest_filled_and_lowest_empty_level_on_the_mesh_from_the_vacuum_eV": [-4.4, -3.86], "binding_within_the_cluster_lifted_off_and_frozen_eV": 7.0, "binding_of_that_frozen_cluster_to_the_slab_eV": 0.61, "distance_to_its_periodic_image_ang": 6.4, "atoms_from_its_middle_ang": ["In -1.13 1.43 0.22", "In 1.23 -0.17 0.61", "In 0.30 -2.70 -0.24", "In 1.73 2.57 -0.25", "In -2.13 -1.13 -0.34"], "nearest_slab_atoms_ang": ["H -2.57 -0.83 -3.33", "H -0.17 -1.95 -3.31", "H 1.73 1.40 -3.30", "H 1.46 -2.62 -3.32", "H -2.38 -2.59 -3.29", "H 3.15 2.46 -3.29", "H 1.45 4.04 -3.29", "C -2.99 -1.78 -3.69", "H -0.68 -4.19 -3.28"]}, "heaped": {"shape": "three-dimensional", "raised_atoms": 1, "distances_between_neighbours_ang": [2.81, 2.91, 2.91, 2.92, 2.92, 3.44, 3.46, 3.75], "each_atom's_nearest_in_the_slab_ang": ["H 3.02, H 3.13, H 3.35, H 3.38", "H 3.58", "H 5.18", "H 2.90, H 3.06, H 3.23, C 3.27", "H 3.50"], "heights_over_the_clean_slab's_highest_atom_but_H_ang": [3.11, 3.68, 5.4, 3.17, 3.67], "largest_move_of_a_slab_atom_but_H_ang": 0.04, "bader_charge_e": 0.08, "atoms'_Hirshfeld_moments_muB": [0.3, 0.1, 0.3, 0.1, 0.1], "moment_of_the_cell_muB": 1.0, "highest_filled_and_lowest_empty_level_on_the_mesh_from_the_vacuum_eV": [-4.32, -3.51], "binding_within_the_cluster_lifted_off_and_frozen_eV": 7.02, "binding_of_that_frozen_cluster_to_the_slab_eV": 0.66, "distance_to_its_periodic_image_ang": 7.3, "atoms_from_its_middle_ang": ["In -0.04 2.32 -0.69", "In -2.10 -0.40 -0.13", "In -0.02 0.70 1.60", "In 0.05 -2.31 -0.64", "In 2.10 -0.31 -0.14"], "nearest_slab_atoms_ang": ["H 0.60 -2.50 -3.48", "H 0.87 1.47 -3.45", "H -1.04 -1.82 -3.46", "H -1.55 2.57 -3.42", "H 0.38 -0.75 -3.44", "C -0.02 -1.68 -3.84", "H 0.59 4.17 -3.42", "H -1.33 0.82 -3.43"]}}, "lone_adatom": {"binding_against_the_free_atom_eV": {"r²SCAN+rVV10": 0.28, "PBEsol": 0.22, "rev-vdW-DF2": 0.25}, "in_r²SCAN+rVV10": {"each_atom's_nearest_in_the_slab_ang": ["H 2.73, H 2.97, H 3.04"], "heights_over_the_clean_slab's_highest_atom_but_H_ang": [2.89], "largest_move_of_a_slab_atom_but_H_ang": 0.03, "bader_charge_e": 0.07, "atoms'_Hirshfeld_moments_muB": [0.8], "moment_of_the_cell_muB": 1.0, "highest_filled_and_lowest_empty_level_on_the_mesh_from_the_vacuum_eV": [-3.02, -2.87]}}, "free_atom's_unpaired_electrons": {"r²SCAN+rVV10": 1.0, "PBEsol": 1.0, "rev-vdW-DF2": 1.0, "HSE06+D3(BJ)": 1.0}, "clean_slab_in_r²SCAN+rVV10": {"band_edges_from_the_vacuum_on_a_3x3_mesh_through_Gamma_eV": [-3.96, -2.72]}, "other_runs": "Those of the lone adatom, the clean slab and the other references are in this pair's record of two atoms, and each smaller cluster's in its own.", "run_times": ["relaxations with a learned potential, and not DFT, 5 runs (104 atoms): 1 to 18 s each on one shared H100.", "search for a cluster's structures on the learned potential PET-MAD-S v1.6.0 (104 atoms): 582 s on 8 vCPUs (AMD EPYC).", "search for a cluster's structures on the learned potential PET-OMat-S v1.0.0 (104 atoms): 1,105 s on 8 vCPUs (AMD EPYC).", "r²SCAN+rVV10 points of a first look at a cluster, in the DFT code, 8 runs (104 atoms): 73 to 288 s each on 8 vCPUs (AMD EPYC, Intel Xeon).", "r²SCAN+rVV10 points of a first look at a cluster (first steps chosen on PET-MAD-S v1.6.0, corrected to them), in the DFT code, 6 runs (104 atoms): 98 to 319 s each on 8 vCPUs (AMD EPYC, AMD EPYC 9755, Intel Xeon).", "r²SCAN+rVV10 points of a first look at a cluster (first steps chosen on PET-OMat-S v1.0.0, corrected to them), in the DFT code, 5 runs (104 atoms): 91 to 401 s each on 8 vCPUs (AMD EPYC, AMD EPYC 9755, Intel Xeon).", "r²SCAN+rVV10 points that relax a cluster, in the DFT code, 3 runs (104 atoms): 39 to 48 s each on 8 vCPUs (AMD EPYC).", "r²SCAN+rVV10 points that relax a cluster (first steps chosen on PET-OMat-S v1.0.0, corrected to them), in the DFT code, 2 runs (104 atoms): 363 to 492 s each on 8 vCPUs (Intel Xeon).", "r²SCAN+rVV10 points that relax a cluster (first steps chosen on PET-MAD-S v1.6.0, corrected to them), in the DFT code, 2 runs (104 atoms): 114 to 130 s each on 8 vCPUs (AMD EPYC).", "r²SCAN+rVV10 points that relax a cluster, with the search for lower states, in the DFT code, 3 runs (104 atoms): 375 to 2,231 s each on 16 vCPUs (AMD EPYC, Intel Xeon).", "PBEsol points that relax a cluster, with the search for lower states, in the DFT code, 2 runs (104 atoms): 117 to 188 s each on 16 vCPUs (AMD EPYC).", "rev-vdW-DF2 points that relax a cluster, with the search for lower states, in the DFT code, 2 runs (104 atoms): 317 to 340 s each on 16 vCPUs (Intel Xeon).", "r²SCAN+rVV10 single points of a cluster lifted off its slab, with the search for lower states, in the DFT code, 2 runs (5 atoms): 101 to 200 s each on 8 vCPUs (Intel Xeon)."]}